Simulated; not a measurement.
{"reaction": "HCl + Si(NH2)3 → H + SiCl(NH2)3", "site": "Si(NH2)3 stands for a K centre, which is a threefold Si with an unpaired electron. The surface is silicon nitride.", "what": "Abstraction. It breaks H–Cl, and makes Si–Cl.", "about": "In area-selective deposition, unwanted growth often starts at a few sites or flaws of the surface that should stay bare. This is one first reaction at such a site, of a precursor, a fragment of one, an inhibitor, a co-reactant or a by-product. The second reactant is a small molecule that stands for one site of a surface, and its other groups only cap the bonds that would go on into the solid. It's free in the gas, so it lacks the solid's stiffness, crowding and neighbouring sites, and a cap that bends round and binds can set a value or a trend. Each molecule is taken as a monomer, though some dimerise, as many of Al's do. The entropies and rates are those of two free molecules, so they don't give a chance of sticking to a surface. The reaction was listed by rule, so the same pair may react faster in another way, and its molecules may never have been made. A complex may be held by a cap, and needn't be the lowest. Formulas show which atoms were joined at the start, and no multiple bonds.", "method": {"program": "PySCF 2.15.1, in Gaussian basis sets with density fitting. Elements beyond Kr have scalar-relativistic core potentials, and lighter ones no relativity.", "search": "The learned potential OrbMol-v2 searched each molecule's shapes, conformers and spins. It sought the path from random guesses with the bonds half made, and by drawing the free molecules together, and followed each saddle down on both sides. Isomers of one complex are taken to interconvert freely.", "structures": "The lowest few forms of each molecule and the lowest path's saddles were relaxed in ωB97X-D3(BJ), in def2-TZVP with def2-SVP on C and H. So were that path's intermediates, and the reactants' complex and the deepest one where the potential binds them by over 34 kJ/mol, in one whole spin. That functional also gave the harmonic vibrations (by finite differences), the dipoles, the Mayer bond orders and the Hirshfeld charges, whose free atoms are spherical, spin-restricted Hartree–Fock ones.", "energies": "Single points on those structures in def2-TZVPD, with no counterpoise correction. ωB97M-V is the main method, and each molecule has the spin that is lowest in it. Open shells are unrestricted, and so is a singlet saddle, pair's complex or molecule with a partly filled d shell, where ωB97X-D3(BJ) finds that lower. Those states were tested for stability only in that functional, from which the others start. The d⁰ molecules of Cr, Ru and Os were tested too, unless a doubt says otherwise, but are taken as open shells only where all four functionals prefer that by 8 kJ/mol or more, since exact exchange favours it. Other singlet molecules are restricted and untested. r²SCAN has no exact exchange, and usually puts barriers too low. Spin–orbit coupling is left out, but for the levels of free O, OH and halogen atoms, which are from separate first-order PBE0 runs in our DFT code.", "CCSD(T)": "On restricted Hartree–Fock orbitals with a frozen core, in def2-TZVPP, plus MP2's change on going to def2-QZVPP. It isn't extrapolated to a complete basis. Transition metals' outer s and p shells, and the d shells of Ga to Br and In to I, are correlated in these valence bases with no counterpoise correction, which overbinds their saddles and complexes (by up to 26 kJ/mol, or 39%, in a few tests in MP2).", "thermal_terms": "Ideal gases at 1 bar, of rigid rotors with unscaled harmonic vibrations, each in one conformer. The entropy of modes under about 100 cm⁻¹ is damped by Grimme's formula. All the methods share these terms.", "rates": "Transition-state theory from the free reactants over each saddle, with Eckart's tunnelling. That is in series with their meeting, as hard spheres 5 Å across, and with the products' parting, by detailed balance with such a meeting (or for a single product, with its falling apart at kT/h). They're forward rates, in the limit of high pressure, with any complex in a steady state. An error of 10 kJ/mol changes one eightfold at 300 °C. The shared entropies' error can be tenfold too, and isn't in the spread."}, "known_errors": ["Against measurements on small molecules, ωB97M-V missed three of our five marks. Its reaction enthalpies are off by 7 kJ/mol on average (8%) in 27 cases with no transition metal, which passed, and by 20 (24%) in 14 with one, which missed. Its 16 rates of abstraction are off threefold on average, which passed. Its 12 other rates are off twentyfold, and their changes between like cases by 106%, which missed. The worst are its only two of transition metals: Ti(NMe2)4 with NH3 is ten million times too slow, for no known reason, and Fe(CO)4 with H2, which changes spin, 20,000 times too fast. Its 20 activation energies are off by 7 kJ/mol (42%), which missed. In that order CCSD(T), which lacks that Ti case, is off by 6%, 16%, elevenfold, eightfold and 21%. Four more cases have no calculated rate. Nearly all the rates are of silanes and germanes, and none is of Mo, W, Ru, Rh or Ir, nor of an exchange between centres, a silylation, an addition to an oxo or a transfer of O.", "In 47 random cases with a rate, most of them small, a separate search from other random starts gave one over ten times higher in 1 (2%), by 300,000 times, and over ten times lower in 2.", "DFT refines only the potential's lowest saddle for a stage, unless that fails. ", "No site's model was checked against a measurement on a surface. So a small difference between two sites may be chance."], "molecules": {"HCl": {"spin": "singlet", "reacting_bonds": ["H–Cl 1.28 Å, order 0.99"], "dipole_D": 1.26, "symmetry_number": 1}, "Si(NH2)3": {"spin": "doublet", "dipole_D": 0.23, "symmetry_number": 3}, "H": {"spin": "doublet", "dipole_D": 0.0, "symmetry_number": 1}, "SiCl(NH2)3": {"spin": "singlet", "reacting_bonds": ["Si–Cl 2.07 Å, order 1.10"], "charges_e": ["Si +0.44"], "dipole_D": 2.49, "symmetry_number": 1}}, "reaction_enthalpy_at_298_K_kJ_mol": {"ωB97M-V": -78.2, "PW6B95-D3(BJ)": -66.3, "PBE0-D3(BJ)": -67.0, "r²SCAN-D4": -61.2, "CCSD(T)": -70.7, "range": "17.0 kJ/mol, 25% of their mean size", "signs": "agree"}, "of_which_zero_point_kJ_mol": -8.6, "reaction_entropy_at_298_K_J_mol_K": -50.3, "ωB97M-V_reaction_free_energy_at_1_bar_kJ_mol": {"100 °C": -59.6, "200 °C": -55.1, "300 °C": -50.8, "400 °C": -46.8}, "paths": [{"whole_spin": "doublet", "tries": 336, "path": "The lowest found. A lower one may exist.", "stages": [{"saddle_between": "the reactants' complex and the products' complex, by descents in DFT", "imaginary_mode_cm-1": "365i", "enthalpy_over_the_free_reactants_at_298_K_kJ_mol": {"ωB97M-V": 31.2, "PW6B95-D3(BJ)": 24.8, "PBE0-D3(BJ)": 18.4, "r²SCAN-D4": 11.0, "CCSD(T)": 38.0, "range": "27.0 kJ/mol, 109% of their mean size", "signs": "agree"}, "of_which_zero_point_kJ_mol": -2.6, "entropy_at_298_K_J_mol_K": -138.9, "parting": ["H–Cl 1.43 Å, order 0.63"], "forming": ["Si–Cl 2.50 Å, order 0.57"], "other_bonds_between_the_two": ["H–Si 3.92 Å, order 0.15"], "charge_on_the_first_reactants_atoms_e": -0.12, "spin_on_them": 0.48, "structure_Å": "Cl 0.00 0.00 0.00; H -0.94 -0.82 0.70; N 3.07 1.63 -1.50; H 3.65 1.93 -0.73; H 3.53 0.93 -2.06; Si 1.37 1.61 -1.33; N 0.77 1.25 -2.89; H -0.15 0.85 -3.00; H 1.09 1.73 -3.71; N 0.99 3.05 -0.47; H 0.14 3.12 0.06; H 1.36 3.95 -0.74"}], "lowest_complexes_found": [{"what": "the reactants' complex", "enthalpy_over_the_free_reactants_at_298_K_kJ_mol": {"ωB97M-V": -28.3, "PW6B95-D3(BJ)": -29.3, "PBE0-D3(BJ)": -38.4, "r²SCAN-D4": -38.4, "range": "10.1 kJ/mol, 30% of their mean size", "signs": "agree"}, "entropy_at_298_K_J_mol_K": -122.5, "parting": ["H–Cl 1.34 Å, order 0.85"], "forming": ["Si–Cl 3.99 Å, order 0.00"], "other_bonds_between_the_two": ["H–N 1.72 Å, order 0.13"], "charge_on_the_first_reactants_atoms_e": -0.14, "spin_on_them": 0.01}]}], "rates": {"°C": [100, 200, 300, 400], "log10_rate_constant_cm3_per_molecule_and_s": {"ωB97M-V": [-18.0, -16.9, -16.2, -15.7], "PW6B95-D3(BJ)": [-17.1, -16.2, -15.6, -15.2], "PBE0-D3(BJ)": [-16.2, -15.5, -15.0, -14.7], "r²SCAN-D4": [-15.2, -14.7, -14.4, -14.1], "CCSD(T)": [-19.0, -17.7, -16.8, -16.2], "range": [3.8, 3.0, 2.4, 2.1]}, "ωB97M-V_log10_chance_per_collision": [-8.7, -7.6, -6.9, -6.4], "ωB97M-V_limited_at_300_°C_by": "a saddle", "ωB97M-V_tunnelling_factor_at_the_highest_saddle": [1.1, 1.1, 1.0, 1.0]}, "run_times": ["search over shapes, conformers and spins, with the learned potential OrbMol-v2, 3 runs (2 to 11 atoms): 10 to 35 s each on 4 vCPUs (AMD EPYC, Intel Xeon).", "ωB97X-D3(BJ) relaxations and vibrations, and single points in four functionals, in PySCF, 2 runs (1 to 2 atoms): 3 to 8 s each on 4 vCPUs (AMD EPYC).", "ωB97X-D3(BJ) relaxations and vibrations, and single points in four functionals, in PySCF, 2 runs (10 to 11 atoms): 205 to 255 s each on 8 vCPUs (AMD EPYC, Intel Xeon).", "search for a reaction's path, with the learned potential OrbMol-v2, 2 runs (12 atoms): 276 to 351 s each on 16 vCPUs (AMD EPYC).", "ωB97X-D3(BJ) saddle search and vibrations, and single points in four functionals, in PySCF (12 atoms): 763 s on 8 vCPUs (AMD EPYC).", "ωB97X-D3(BJ) relaxation of a complex, its vibrations, and single points in four functionals, in PySCF (12 atoms): 506 s on 8 vCPUs (AMD EPYC).", "CCSD(T) in a triple-zeta basis, and MP2 in that and a quadruple-zeta one, in PySCF (12 atoms): 2,217 s on 16 vCPUs (AMD EPYC).", "CCSD(T) in a triple-zeta basis, and MP2 in that and a quadruple-zeta one, in PySCF, 2 runs (1 to 2 atoms): 2 to 4 s each on 4 vCPUs (AMD EPYC).", "CCSD(T) in a triple-zeta basis, and MP2 in that and a quadruple-zeta one, in PySCF, 2 runs (10 to 11 atoms): 298 to 573 s each on 8 vCPUs (AMD EPYC)."]}